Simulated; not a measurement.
{"series": "Adsorption of compounds of Hf on a free sheet of graphene", "what_changes": "the ligands", "about": "These values are gathered from the members' own records, and the series may have further members that aren't given here. A pair of members is compared in the methods that have both. The methods disagree on it if two put it in opposite orders, each by more than any stated margin, and it's otherwise too close to tell if one is within that margin. Signs are counted likewise. A percentage is null where the mean size is within the margin. Agreement between methods doesn't show that they're right.", "quantities": [{"quantity": "adsorption energy, in eV", "methods_and_checks": ["Plane-wave PAW DFT, with one adsorbate in a periodic slab's cell. A learned potential proposed the poses, r²SCAN+rVV10 relaxed the best, and the other functionals took its lowest structure, which they relaxed again on metals and left as it was elsewhere, so another form may be lower in them. Each value is for the lowest structure found in which the adsorbate stays whole, counted from the clean slab and the free adsorbate, and is negative for binding. A member that reacted in every start, or in effect in its lowest structure, is missing. Reactions weren't searched for and no barrier was calculated, so a member with no remark on a lower product may be only metastable too. Members can also differ in their cell, as each one's coverage shows, and unlike surfaces in their slab's thickness and in how fully they're ended."], "members": [{"member": "HfCl4", "note": "0.8 per nm²; no bond to the surface; its class is unchecked against measurements", "r²SCAN+rVV10": -0.43, "rev-vdW-DF2": -0.4, "RPBE-D3": -0.42}, {"member": "Hf(NMe2)4", "note": "0.8 per nm²; no bond to the surface; its class is unchecked against measurements", "r²SCAN+rVV10": -0.68, "rev-vdW-DF2": -0.63, "RPBE-D3": -0.67}, {"member": "HfCp(NMe2)3", "note": "0.8 per nm²; no bond to the surface; its class is unchecked against measurements", "r²SCAN+rVV10": -0.69, "rev-vdW-DF2": -0.64, "RPBE-D3": -0.68}, {"member": "Hf(NEtMe)4", "note": "0.8 per nm²; no bond to the surface; its class is unchecked against measurements. ", "r²SCAN+rVV10": -0.83, "rev-vdW-DF2": -0.79, "RPBE-D3": -0.82}], "agreement": {"margin": 0.05, "all methods": {"on_each_member's_sign": {"agree": 4, "disagree": 0}, "on_each_pair's_order": {"agree": 5, "disagree": 0, "too_close_to_tell": 1}}, "rev-vdW-DF2 against r²SCAN+rVV10": {"on_each_member's_sign": {"agree": 4, "disagree": 0}, "on_each_pair's_order": {"agree": 5, "disagree": 0, "too_close_to_tell": 1}, "mean_difference": 0.0425, "mean_absolute_difference_as_percent_of_the_mean_size": 6.5, "mean_absolute_difference_in_changes_between_members_as_percent_of_their_mean_size": 5.8}, "RPBE-D3 against r²SCAN+rVV10": {"on_each_member's_sign": {"agree": 4, "disagree": 0}, "on_each_pair's_order": {"agree": 5, "disagree": 0, "too_close_to_tell": 1}, "mean_difference": 0.01, "mean_absolute_difference_as_percent_of_the_mean_size": 1.5, "mean_absolute_difference_in_changes_between_members_as_percent_of_their_mean_size": 0.0}}}]}